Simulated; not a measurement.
{"property": "how strain changes a point defect's energies", "host": "α-Al2O3", "formula": "Al2O3", "defect": "Nb on a site of Al", "symbol": "Nb_Al", "method": "Plane-wave PAW DFT, in a supercell of 190 sites with one k-point away from Γ, Gaussian smearing of 0.01 eV and no symmetry, at 0 K and without vibrations, dispersion or spin–orbit coupling. Each charge starts from its own lowest site, structure and spin, which a search of many sites, rebonded shapes and random moves had found in r²SCAN and HSE06, without strain. HSE06 relaxed the atoms to 0.005 eV/Å without strain, and to 0.01 at each strain of the series. DD-r²SCAN and r²SCAN each moved the atoms again, without strain. Each method has its own lattice and elastic constants, and its cutoff's middle is 510 eV in HSE06, 570 eV in DD-r²SCAN and 570 eV in r²SCAN. DD-r²SCAN is a dielectric-dependent global hybrid on r²SCAN, whose 32.2% of exact exchange is the inverse of r²SCAN's optical permittivity. G₀W₀ gives only the slope of the host's gap, on r²SCAN's orbitals and lattice and among 4×4×4 k-points. Each relaxed cell was searched for lower electronic states, with an open shell's net spin held. A strained one starts from the unstrained structure and magnetic order, so another form may come lower under strain. Dipoles come from the stress less the perfect supercell's, averaged over the defect's own symmetry. Charged formation energies have Kumagai and Oba's correction, with r²SCAN's static permittivity and its slope in the strain. Their dipoles take the band edge's own slope, in place of the program's estimated offset.", "known_error": "Against measurements, and as a share of their mean size, HSE06 missed the volumes of 12 dopants in Si, Ge, GaAs and diamond by 20% on average, the pressure shifts of 16 levels in Si, Ge, GaAs and InP by 19%, and the traceless dipoles of 6 defects in Si and diamond by 26%, with every clear sign right. Most of those levels' shifts are largely the band's own. No other host was checked, and so no oxide or nitride.", "definitions": "Strain and stress are positive in tension. The conventional cell's a lies along x and its b in the plane of x and y, and tensors are listed as xx, yy, zz, yz, xz and xy. The elastic dipole is minus the formation energy's slope in the strain, with the atoms' chemical potentials fixed. The relaxation volume is that energy's slope in the pressure, where 1 Å³ is 6.24 meV/GPa. It's the crystal's change of volume at a fixed number of sites. An atom's listed neighbours are only its nearest, and may leave out bonds that are over about a tenth longer. A charged defect's values depend on where its electrons go, and have the Fermi level tied to the valence band's top unless they name the conduction band. Where a strain splits either edge, dipoles and slopes take its mean, while the series takes the highest valence state and the lowest conduction one. Under biaxial strain the crystal is a film on the named plane with a free face, and under uniaxial stress a bar along the named direction with free sides, both by linear elasticity. Slopes are for the printed orientation under each equivalent plane or direction. The series takes at each sign the one that lowers the energy most, as if the defect could turn. Each charge is oriented and turned by itself, so the difference of two charges' printed slopes needn't be a level's. The values hold only for the printed form and its copies under the host's symmetry. Any form on an unlike site or along an unlike bond wasn't strained, though it can lie close in energy and have slopes of the other sign.", "notes": ["By the search it can also take the charge -1, at which it wasn't strained.", "All the methods share a supercell and k-point that needn't have the host's symmetry. Where an unpaired electron has nearly equal orbitals to choose from, that can pick one or turn the dipole."], "host_crystal": {"space_group": "R-3c", "a_b_c_Å": {"HSE06": [4.753, 4.753, 12.98], "DD-r²SCAN": [4.719, 4.719, 12.89], "r²SCAN": [4.759, 4.759, 12.996]}, "volume_per_atom_Å3": {"HSE06": 8.46, "DD-r²SCAN": 8.29, "r²SCAN": 8.5}, "bulk_modulus_GPa": {"HSE06": 258, "DD-r²SCAN": 277, "r²SCAN": 255}, "elastic_constants_in_HSE06_GPa": {"C11": 500, "C12": 166, "C13": 121, "C14": 21, "C24": -21, "C33": 503, "C44": 150, "C56": 21, "C66": 167}, "band_gap_eV": {"HSE06": 8.17, "DD-r²SCAN": 10.51, "r²SCAN": 7.15}, "gap_under_pressure_meV_per_GPa": {"HSE06": 51.3, "DD-r²SCAN": 50.2, "r²SCAN": 49.6, "G₀W₀": 56.8}, "dipole_to_add_per_unit_charge_for_the_conduction_band_in_HSE06_eV": [17.6, 17.6, 5.3, 0.0, 0.0, 0.0]}, "states": [{"charge": 2, "net_spin_μB": 0, "structure_in_HSE06": {"point_group_within_0.1_Å": "3", "in_words": "One Nb has 3 O at 1.88 Å and 3 O at 2.04 Å, and lies on a site of Al, which in the perfect crystal has 6 neighbours at a mean 1.91 Å.", "nearest_atoms_Å": ["Nb 0.00 0.00 0.00", "O -0.79 1.51 0.79", "O -0.92 -1.44 0.79", "O 1.71 -0.07 0.79", "O 0.77 -1.26 -1.40", "O -1.48 -0.04 -1.40", "O 0.71 1.30 -1.40"]}, "Bader_charges_and_volumes_in_HSE06": "Nb +2.97 e and 8.3 Å³; the perfect host's Al +2.59 e and 3.1 Å³; the perfect host's O -1.72 e and 12.0 Å³", "elastic_dipole_eV": {"HSE06": [9.9, 9.9, 24.8, 0.0, 0.0, 0.0], "DD-r²SCAN": [10.8, 10.8, 25.7, 0.0, 0.0, 0.0], "r²SCAN": [10.4, 10.4, 25.4, 0.0, 0.0, 0.0]}, "relaxation_volume_Å3": {"HSE06": 9.5, "DD-r²SCAN": 9.3, "r²SCAN": 9.9}, "relaxation_volume_with_the_Fermi_level_at_the_conduction_band_Å3": {"HSE06": 25.9, "DD-r²SCAN": 25.4, "r²SCAN": 25.8}, "slopes_of_the_formation_energy": {"meV_per_%_of_biaxial_strain": {"(0 0 1)": {"HSE06": -78, "DD-r²SCAN": -92, "r²SCAN": -88}}, "meV_per_%_of_strain_under_uniaxial_stress": {"[1 0 0], [0 1 0], [1 1 0]": {"HSE06": -27, "DD-r²SCAN": -32, "r²SCAN": -31}}}}, {"charge": 1, "net_spin_μB": 1, "structure_in_HSE06": {"point_group_within_0.04_Å": "1", "in_words": "One Nb has 6 O at 1.90 to 2.09 Å, and lies on a site of Al, which in the perfect crystal has 6 neighbours at a mean 1.91 Å. The largest moments, in μB, are 0.76 on Nb.", "nearest_atoms_Å": ["Nb 0.00 0.00 0.00", "O 0.76 -1.54 -0.82", "O 0.94 1.55 -0.81", "O -1.82 0.15 -0.83", "O 1.48 0.09 1.44", "O -0.80 1.29 1.41", "O -0.77 -1.30 1.44"]}, "Bader_charges_and_volumes_in_HSE06": "Nb +2.55 e and 9.5 Å³", "elastic_dipole_eV": {"HSE06": [12.7, 12.7, 18.7, -1.0, -0.2, 1.4], "DD-r²SCAN": [14.0, 14.0, 19.7, -1.1, -0.1, 1.4], "r²SCAN": [13.1, 13.1, 18.9, -1.0, -0.2, 1.4]}, "relaxation_volume_Å3": {"HSE06": 9.2, "DD-r²SCAN": 9.3, "r²SCAN": 9.5}, "relaxation_volume_with_the_Fermi_level_at_the_conduction_band_Å3": {"HSE06": 17.4, "DD-r²SCAN": 17.3, "r²SCAN": 17.5}, "slopes_of_the_formation_energy": {"meV_per_%_of_biaxial_strain": {"(0 0 1)": {"HSE06": -164, "DD-r²SCAN": -185, "r²SCAN": -173}}, "meV_per_%_of_strain_under_uniaxial_stress": {"[1 0 0]": {"HSE06": -60, "DD-r²SCAN": -67, "r²SCAN": -63}, "[0 1 0]": {"HSE06": -40, "DD-r²SCAN": -48, "r²SCAN": -44}, "[1 1 0]": {"HSE06": -73, "DD-r²SCAN": -81, "r²SCAN": -77}}}}, {"charge": 0, "net_spin_μB": 2, "structure_in_HSE06": {"point_group_within_0.04_Å": "3", "in_words": "One Nb has 6 O at 2.04 to 2.12 Å and 4 Al at 2.78 to 2.85 Å, and lies on a site of Al, which in the perfect crystal has 6 neighbours at a mean 1.91 Å. The largest moments, in μB, are 1.49 on Nb.", "nearest_atoms_Å": ["Nb 0.00 0.00 0.00", "O -1.86 0.12 -0.82", "O 0.82 -1.67 -0.82", "O 1.03 1.55 -0.82", "O -0.73 -1.33 1.48", "O 1.52 0.03 1.48", "O -0.79 1.30 1.48", "Al 0.00 0.00 2.78", "Al 0.01 -2.80 0.56", "Al 2.42 1.40 0.56", "Al -2.42 1.39 0.56"]}, "Bader_charges_and_volumes_in_HSE06": "Nb +2.07 e and 10.9 Å³", "elastic_dipole_eV": {"HSE06": [17.8, 17.8, 15.2, 0.0, 0.0, 0.0], "DD-r²SCAN": [19.6, 19.6, 16.0, 0.0, 0.0, 0.0], "r²SCAN": [18.2, 18.2, 14.8, 0.0, 0.0, 0.0]}, "relaxation_volume_Å3": {"HSE06": 10.5, "DD-r²SCAN": 10.6, "r²SCAN": 10.7}, "slopes_of_the_formation_energy": {"meV_per_%_of_biaxial_strain": {"(0 0 1)": {"HSE06": -283, "DD-r²SCAN": -316, "r²SCAN": -295}}, "meV_per_%_of_strain_under_uniaxial_stress": {"[1 0 0], [0 1 0], [1 1 0]": {"HSE06": -99, "DD-r²SCAN": -111, "r²SCAN": -104}}}}], "levels": [{"transition": "(+2/+1)", "above_the_valence_band_eV": {"HSE06": 3.57, "DD-r²SCAN": 4.43, "r²SCAN": 2.92}, "growth_of_its_distance_from_the_valence_band_meV_per_GPa": {"HSE06": -1, "DD-r²SCAN": 0, "r²SCAN": -2}, "growth_of_its_distance_from_the_conduction_band_meV_per_GPa": {"HSE06": 53, "DD-r²SCAN": 50, "r²SCAN": 52}}, {"transition": "(+1/0)", "above_the_valence_band_eV": {"HSE06": 4.74, "DD-r²SCAN": 5.68, "r²SCAN": 3.99}, "growth_of_its_distance_from_the_valence_band_meV_per_GPa": {"HSE06": 8, "DD-r²SCAN": 8, "r²SCAN": 7}, "growth_of_its_distance_from_the_conduction_band_meV_per_GPa": {"HSE06": 43, "DD-r²SCAN": 42, "r²SCAN": 43}}], "agreement_of_the_methods": "Each of the defect's volumes and slopes has 3 methods. Of the 16 that aren't close to zero, they agree on every sign, and their range is a median 10% of the largest size. They agree on the order of the charges' volumes.", "series_in_HSE06": {"hydrostatic_pressure": {"volume_change_%": [-1.5, 0.0, 1.5], "pressure_GPa": [3.99, 0.0, -3.74], "band_gap_eV": [8.369, 8.17, 7.973], "charge_+2": {"change_in_formation_energy_meV": [231, 0, -224], "the_same_at_the_conduction_band_meV": [629, 0, -618], "mean_distance_from_Nb_to_its_6_nearest_O_Å": [1.956, 1.961, 1.967]}, "charge_+1": {"change_in_formation_energy_meV": [227, 0, -218], "the_same_at_the_conduction_band_meV": [426, 0, -415], "mean_distance_from_Nb_to_its_6_nearest_O_Å": [2.012, 2.019, 2.025]}, "charge_0": {"change_in_formation_energy_meV": [257, 0, -249], "mean_distance_from_Nb_to_its_6_nearest_O_Å": [2.071, 2.079, 2.087]}, "(+2/+1)_above_the_valence_band_eV": [3.568, 3.573, 3.579], "(+1/0)_above_the_valence_band_eV": [4.77, 4.739, 4.709]}, "biaxial_strain_on_(0 0 1)": {"strain_%": [-2.0, -1.0, 0.0, 1.0, 2.0], "stress_GPa": [-13.01, -6.29, 0.0, 5.88, 11.37], "volume_change_per_unit_strain": 1.52, "band_gap_eV": [8.594, 8.408, 8.17, 7.843, 7.519], "rise_of_the_valence_top_beyond_its_mean_slope_meV": [222, 88, 0, -2, -6], "charge_+2": {"change_in_formation_energy_meV": [613, 254, 0, -75, -152], "the_same_at_the_conduction_band_meV": [1461, 730, 0, -729, -1454], "mean_distance_from_Nb_to_its_6_nearest_O_Å": [1.948, 1.955, 1.961, 1.968, 1.974]}, "charge_+1": {"change_in_formation_energy_meV": [558, 253, 0, -162, -322], "the_same_at_the_conduction_band_meV": [982, 491, 0, -489, -972], "mean_distance_from_Nb_to_its_6_nearest_O_Å": [2.002, 2.011, 2.019, 2.027, 2.035]}, "charge_0": {"change_in_formation_energy_meV": [572, 285, 0, -281, -556], "mean_distance_from_Nb_to_its_6_nearest_O_Å": [2.059, 2.069, 2.079, 2.089, 2.099]}, "(+2/+1)_above_the_valence_band_eV": [3.518, 3.572, 3.573, 3.486, 3.404], "(+1/0)_above_the_valence_band_eV": [4.753, 4.771, 4.739, 4.62, 4.504]}, "uniaxial_stress_along_[1 0 0]_unless_another_is_named": {"strain_%": [-1.0, 0.0, 1.0], "stress_GPa": [-4.3, 0.0, 4.23], "volume_change_per_unit_strain": 0.53, "band_gap_eV": [8.242, 8.17, 8.053], "rise_of_the_valence_top_beyond_its_mean_slope_meV": [40, 0, 0], "charge_+2": {"change_in_formation_energy_meV": [106, 0, -28], "the_same_at_the_conduction_band_meV": [250, 0, -262], "mean_distance_from_Nb_to_its_6_nearest_O_Å": [1.959, 1.961, 1.964]}, "charge_+1": {"direction": ["[0 1 0]", null, "[1 1 0]"], "change_in_formation_energy_meV": [79, 0, -73], "the_same_at_the_conduction_band_meV": [151, 0, -190], "mean_distance_from_Nb_to_its_6_nearest_O_Å": [2.016, 2.019, 2.022]}, "charge_0": {"change_in_formation_energy_meV": [98, 0, -100], "mean_distance_from_Nb_to_its_6_nearest_O_Å": [2.076, 2.079, 2.083]}, "(+2/+1)_above_the_valence_band_eV": [3.546, 3.573, 3.528], "(+1/0)_above_the_valence_band_eV": [4.758, 4.739, 4.712]}}, "run_times": ["HSE06 relaxation and search for lower states of the perfect supercell, in the DFT code (190 atoms): 35 s on one H200.", "HSE06 relaxation and search for lower states, in the DFT code, 3 runs (190 atoms): 31 to 72 s each on one H100.", "HSE06 relaxations and searches for lower states under strain of the perfect supercell, in the DFT code (190 atoms): 43 s on one H100.", "HSE06 relaxations and searches for lower states under strain of the perfect supercell, in the DFT code, 4 runs (190 atoms): 38 to 74 s each on one H200.", "HSE06 relaxations and searches for lower states under strain, in the DFT code, 3 runs (190 atoms): 154 to 459 s each on one H100.", "DD-r²SCAN relaxation and search for lower states of the perfect supercell, in the DFT code (190 atoms): 36 s on one H200.", "DD-r²SCAN relaxation and search for lower states, in the DFT code, 3 runs (190 atoms): 53 to 81 s each on one H100.", "r²SCAN relaxation and search for lower states of the perfect supercell, in the DFT code (190 atoms): 118 s on 8 vCPUs (AMD EPYC).", "r²SCAN relaxation and search for lower states, in the DFT code, 3 runs (190 atoms): 148 to 672 s each on 8 vCPUs (AMD EPYC, Intel Xeon)."]}